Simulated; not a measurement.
{"reaction": "MoO2Br2 + Si2H6 → MoH(O)2Br + SiH3SiH2Br", "what": "Exchange of ligands in the gas: Br on Mo changes places with H on the Si of Si2H6.", "about": "One reaction of two uncharged molecules in the gas. The first is a precursor for atomic layer or chemical vapour deposition, a fragment of one or the product of its earlier exchanges, and the other a co-reactant, etchant, by-product or radical that it may meet. Such reactions run where doses overlap, and are only analogues of those on a surface. The reaction was listed by rule, so the same pair may react faster in another way, and its molecules may never have been made. Each is taken as a monomer, though some, such as BH3 and many of Al's, dimerise. Formulas show which atoms are joined, and no multiple bonds.", "method": {"program": "PySCF 2.15.1, in Gaussian basis sets with density fitting. Elements beyond Kr have scalar-relativistic core potentials, and lighter ones no relativity.", "search": "The learned potential OrbMol-v2 searched each molecule's shapes, conformers and spins. It sought the path from random guesses with the bonds half made, and by drawing the free molecules together, and followed each saddle down on both sides. Isomers of one complex are taken to interconvert freely.", "structures": "The lowest few forms of each molecule and the lowest path's saddles were relaxed in ωB97X-D3(BJ), in def2-TZVP with def2-SVP on C and H. So were that path's intermediates, and the reactants' complex and the deepest one where the potential binds them by over 34 kJ/mol, in one whole spin. That functional also gave the harmonic vibrations (by finite differences), the dipoles, the Mayer bond orders and the Hirshfeld charges, whose free atoms are spherical, spin-restricted Hartree–Fock ones.", "energies": "Single points on those structures in def2-TZVPD, with no counterpoise correction. ωB97M-V is the main method, and each molecule has the spin that is lowest in it. Open shells are unrestricted, and so is a singlet saddle, pair's complex or molecule with a partly filled d shell, where ωB97X-D3(BJ) finds that lower. Those states were tested for stability only in that functional, from which the others start. The d⁰ molecules of Cr, Ru and Os were tested too, unless a doubt says otherwise, but are taken as open shells only where all four functionals prefer that by 8 kJ/mol or more, since exact exchange favours it. Other singlet molecules are restricted and untested. r²SCAN has no exact exchange, and usually puts barriers too low. Spin–orbit coupling is left out, but for the levels of free O, OH and halogen atoms, which are from separate first-order PBE0 runs in our DFT code.", "CCSD(T)": "On restricted Hartree–Fock orbitals with a frozen core, in def2-TZVPP, plus MP2's change on going to def2-QZVPP. It isn't extrapolated to a complete basis. Transition metals' outer s and p shells, and the d shells of Ga to Br and In to I, are correlated in these valence bases with no counterpoise correction, which overbinds their saddles and complexes (by up to 26 kJ/mol, or 39%, in a few tests in MP2).", "thermal_terms": "Ideal gases at 1 bar, of rigid rotors with unscaled harmonic vibrations, each in one conformer. The entropy of modes under about 100 cm⁻¹ is damped by Grimme's formula. All the methods share these terms.", "rates": "Transition-state theory from the free reactants over each saddle, with Eckart's tunnelling. That is in series with their meeting, as hard spheres 5 Å across, and with the products' parting, by detailed balance with such a meeting (or for a single product, with its falling apart at kT/h). They're forward rates, in the limit of high pressure, with any complex in a steady state. An error of 10 kJ/mol changes one eightfold at 300 °C. The shared entropies' error can be tenfold too, and isn't in the spread."}, "known_errors": ["Against measurements on small molecules, ωB97M-V missed three of our five marks. Its reaction enthalpies are off by 7 kJ/mol on average (8%) in 27 cases with no transition metal, which passed, and by 20 (24%) in 14 with one, which missed. Its 16 rates of abstraction are off threefold on average, which passed. Its 12 other rates are off twentyfold, and their changes between like cases by 106%, which missed. The worst are its only two of transition metals: Ti(NMe2)4 with NH3 is ten million times too slow, for no known reason, and Fe(CO)4 with H2, which changes spin, 20,000 times too fast. Its 20 activation energies are off by 7 kJ/mol (42%), which missed. In that order CCSD(T), which lacks that Ti case, is off by 6%, 16%, elevenfold, eightfold and 21%. Four more cases have no calculated rate. Nearly all the rates are of silanes and germanes, and none is of Mo, W, Ru, Rh or Ir, nor of an exchange between centres, a silylation, an addition to an oxo or a transfer of O.", "In 47 random cases with a rate, most of them small, a separate search from other random starts gave one over ten times higher in 1 (2%), by 300,000 times, and over ten times lower in 2.", "DFT refines only the potential's lowest saddle for a stage, unless that fails. "], "molecules": {"MoO2Br2": {"spin": "singlet", "reacting_bonds": ["Mo–Br 2.38 Å, order 1.03"], "charges_e": ["Mo +0.83"], "dipole_D": 1.25, "symmetry_number": 2}, "Si2H6": {"spin": "singlet", "reacting_bonds": ["Si–H 1.49 Å, order 0.95"], "charges_e": ["Si +0.20"], "dipole_D": 0.0, "symmetry_number": 6}, "MoH(O)2Br": {"spin": "singlet", "reacting_bonds": ["Mo–H 1.70 Å, order 0.93"], "charges_e": ["Mo +0.83"], "dipole_D": 1.61, "symmetry_number": 1}, "SiH3SiH2Br": {"spin": "singlet", "reacting_bonds": ["Si–Br 2.23 Å, order 1.11"], "charges_e": ["Si +0.22"], "dipole_D": 1.51, "symmetry_number": 1}}, "reaction_enthalpy_at_298_K_kJ_mol": {"ωB97M-V": 40.6, "PW6B95-D3(BJ)": 52.2, "PBE0-D3(BJ)": 51.2, "r²SCAN-D4": 60.1, "CCSD(T)": 53.3, "range": "19.5 kJ/mol, 38% of their mean size", "signs": "agree"}, "of_which_zero_point_kJ_mol": 0.1, "reaction_entropy_at_298_K_J_mol_K": 25.1, "ωB97M-V_reaction_free_energy_at_1_bar_kJ_mol": {"100 °C": 31.2, "200 °C": 28.7, "300 °C": 26.2, "400 °C": 23.6}, "paths": [{"whole_spin": "singlet", "tries": 192, "path": "The lowest found. A lower one may exist.", "stages": [{"saddle_between": "the reactants' complex and the products' complex, by descents in DFT", "imaginary_mode_cm-1": "208i", "enthalpy_over_the_free_reactants_at_298_K_kJ_mol": {"ωB97M-V": 108.7, "PW6B95-D3(BJ)": 102.8, "PBE0-D3(BJ)": 98.6, "r²SCAN-D4": 108.6, "CCSD(T)": 108.0, "range": "10.1 kJ/mol, 10% of their mean size", "signs": "agree"}, "of_which_zero_point_kJ_mol": 3.8, "entropy_at_298_K_J_mol_K": -160.3, "parting": ["Mo–Br 2.63 Å, order 0.60", "Si–H 1.74 Å, order 0.37"], "forming": ["Mo–H 1.77 Å, order 0.52", "Si–Br 2.52 Å, order 0.58"], "other_bonds_between_the_two": ["Mo–Si 3.20 Å, order 0.20"], "charge_on_the_first_reactants_atoms_e": -0.05, "structure_Å": "Mo 0.00 0.00 0.00; Br -2.41 -0.51 0.94; Br -0.85 2.28 -0.01; O 1.39 0.07 0.91; O 0.39 -0.34 -1.58; Si -3.41 -3.69 1.35; H -4.63 -3.05 0.80; H -3.31 -3.41 2.81; H -3.46 -5.16 1.14; Si -1.52 -2.79 0.32; H -0.39 -3.68 0.71; H -1.62 -2.71 -1.16; H -0.17 -1.71 0.43"}], "lowest_complexes_found": [{"what": "the products' complex", "enthalpy_over_the_free_reactants_at_298_K_kJ_mol": {"ωB97M-V": 23.4, "PW6B95-D3(BJ)": 29.2, "PBE0-D3(BJ)": 32.1, "r²SCAN-D4": 46.0, "range": "22.6 kJ/mol, 69% of their mean size", "signs": "agree"}, "entropy_at_298_K_J_mol_K": -147.9, "parting": ["Mo–Br 3.02 Å, order 0.28", "Si–H 4.02 Å, order 0.00"], "forming": ["Mo–H 1.70 Å, order 0.94", "Si–Br 2.26 Å, order 0.97"], "charge_on_the_first_reactants_atoms_e": -0.03}]}], "rates": {"°C": [100, 200, 300, 400], "log10_rate_constant_cm3_per_molecule_and_s": {"ωB97M-V": [-30.1, -26.8, -24.6, -23.1], "PW6B95-D3(BJ)": [-29.3, -26.1, -24.1, -22.6], "PBE0-D3(BJ)": [-28.7, -25.7, -23.7, -22.3], "r²SCAN-D4": [-30.1, -26.8, -24.6, -23.0], "CCSD(T)": [-30.0, -26.7, -24.5, -23.0], "range": [1.4, 1.1, 0.9, 0.8]}, "ωB97M-V_log10_chance_per_collision": [-20.6, -17.3, -15.2, -13.7], "ωB97M-V_limited_at_300_°C_by": "a saddle", "ωB97M-V_tunnelling_factor_at_the_highest_saddle": [1.0, 1.0, 1.0, 1.0]}, "run_times": ["search over shapes, conformers and spins, with the learned potential OrbMol-v2, 4 runs (5 to 8 atoms): 15 to 18 s each on 4 vCPUs (AMD EPYC, Intel Xeon).", "ωB97X-D3(BJ) relaxations and vibrations, and single points in four functionals, in PySCF, 2 runs (5 atoms): 125 to 280 s each on 8 vCPUs (AMD EPYC).", "ωB97X-D3(BJ) relaxations and vibrations, and single points in four functionals, in PySCF, 2 runs (8 atoms): 60 to 182 s each on 4 vCPUs (AMD EPYC).", "search for a reaction's path, with the learned potential OrbMol-v2, 2 runs (13 atoms): 246 to 398 s each on 16 vCPUs (AMD EPYC, Intel Xeon).", "ωB97X-D3(BJ) saddle search and vibrations, and single points in four functionals, in PySCF (13 atoms): 3,233 s on 16 vCPUs (AMD EPYC).", "ωB97X-D3(BJ) relaxation of a complex, its vibrations, and single points in four functionals, in PySCF (13 atoms): 964 s on 16 vCPUs (AMD EPYC).", "CCSD(T) in a triple-zeta basis, and MP2 in that and a quadruple-zeta one, in PySCF (13 atoms): 3,077 s on 32 vCPUs (AMD EPYC).", "CCSD(T) in a triple-zeta basis, and MP2 in that and a quadruple-zeta one, in PySCF, 3 runs (5 to 8 atoms): 141 to 796 s each on 8 vCPUs (AMD EPYC, Intel Xeon).", "CCSD(T) in a triple-zeta basis, and MP2 in that and a quadruple-zeta one, in PySCF (8 atoms): 59 s on 4 vCPUs (AMD EPYC)."]}